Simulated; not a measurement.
{"series": "Diffusion of O along grain boundaries of Ir (fcc)", "what_changes": "the boundary", "about": "These values are gathered from the members' own records, and the series may have further members that aren't given here. A pair of members is compared in the methods that have both. The methods disagree on it if two put it in opposite orders, each by more than any stated margin, and it's otherwise too close to tell if one is within that margin. Signs are counted likewise. A percentage is null where the mean size is within the margin. Agreement between methods doesn't show that they're right.", "quantities": [{"quantity": "activation energy in the easiest direction, in eV", "methods_and_checks": ["r²SCAN forms and saddles in the DFT code, from a learned potential's search, with the other methods as single points on those structures, scaled to their own lattices. They're at 0 K, with one defect in a small periodic cell. Each activation energy counts from the lowest state in its own cell, so a boundary that binds the mover can have a higher one than the crystal and still carry more. H, B, C, N and O were made to travel only as interstitials. This sort missed its lab check, of activation energies in metals. Differences between guests in one metal were off by 0.41 eV, or 148% of their measured size. Differences between metals' self-diffusion were off by 0.50 eV, or 54% of their measured size. Most guests' measurements are of the triple product, which includes segregation, and were compared with the route's top over the guest in the perfect crystal. The median of three of our higher-energy boundaries stood for a polycrystal. Each was taken in its easiest direction, though a real polycrystal needs the harder ones too."], "members": [{"member": "Σ3 (111)[1-10] symmetric tilt boundary", "r²SCAN": 2.77, "PBEsol": 2.6, "RPBE": 2.56}, {"member": "Σ11 (113)[1-10] symmetric tilt boundary", "r²SCAN": 1.94, "PBEsol": 1.6, "RPBE": 1.78}, {"member": "Σ3 (112)[1-10] symmetric tilt boundary", "r²SCAN": 1.17, "PBEsol": 1.07, "RPBE": 1.01}, {"member": "Σ9 (221)[1-10] symmetric tilt boundary", "r²SCAN": 0.39, "PBEsol": 0.2, "RPBE": 0.41}, {"member": "Σ5 (001) twist boundary", "r²SCAN": 1.7, "PBEsol": 1.63, "RPBE": 1.56}, {"member": "Σ7 (321)[-111] symmetric tilt boundary", "r²SCAN": 1.2, "PBEsol": 0.99, "RPBE": 1.14}, {"member": "Σ9 (114)[1-10] symmetric tilt boundary", "r²SCAN": 0.83, "PBEsol": 0.54, "RPBE": 0.67}, {"member": "Σ5 (210)[001] symmetric tilt boundary", "r²SCAN": 1.18, "PBEsol": 1.18, "RPBE": 1.02}, {"member": "Σ5 (310)[001] symmetric tilt boundary", "r²SCAN": 1.03, "PBEsol": 0.92, "RPBE": 0.93}], "agreement": {"margin": 0.05, "all methods": {"on_each_member's_sign": {"agree": 9, "disagree": 0}, "on_each_pair's_order": {"agree": 32, "disagree": 2, "too_close_to_tell": 2}}, "PBEsol against r²SCAN": {"on_each_member's_sign": {"agree": 9, "disagree": 0}, "on_each_pair's_order": {"agree": 32, "disagree": 0, "too_close_to_tell": 4}, "mean_difference": -0.164, "mean_absolute_difference_as_percent_of_the_mean_size": 12.1, "mean_absolute_difference_in_changes_between_members_as_percent_of_their_mean_size": 16.3}, "RPBE against r²SCAN": {"on_each_member's_sign": {"agree": 9, "disagree": 0}, "on_each_pair's_order": {"agree": 33, "disagree": 0, "too_close_to_tell": 3}, "mean_difference": -0.126, "mean_absolute_difference_as_percent_of_the_mean_size": 9.6, "mean_absolute_difference_in_changes_between_members_as_percent_of_their_mean_size": 9.6}}}, {"quantity": "segregation energy of the lowest state, in eV (negative where it's bound)", "methods_and_checks": ["r²SCAN forms and saddles in the DFT code, from a learned potential's search, with the other methods as single points on those structures, scaled to their own lattices. They're at 0 K, with one defect in a small periodic cell. Each activation energy counts from the lowest state in its own cell, so a boundary that binds the mover can have a higher one than the crystal and still carry more. H, B, C, N and O were made to travel only as interstitials. This sort missed its lab check, of activation energies in metals. Differences between guests in one metal were off by 0.41 eV, or 148% of their measured size. Differences between metals' self-diffusion were off by 0.50 eV, or 54% of their measured size. Most guests' measurements are of the triple product, which includes segregation, and were compared with the route's top over the guest in the perfect crystal. The median of three of our higher-energy boundaries stood for a polycrystal. Each was taken in its easiest direction, though a real polycrystal needs the harder ones too."], "members": [{"member": "Σ3 (111)[1-10] symmetric tilt boundary", "r²SCAN": -0.19, "PBEsol": -0.16, "RPBE": -0.15}, {"member": "Σ11 (113)[1-10] symmetric tilt boundary", "r²SCAN": -0.61, "PBEsol": -0.71, "RPBE": -0.64}, {"member": "Σ3 (112)[1-10] symmetric tilt boundary", "r²SCAN": -0.65, "PBEsol": -0.87, "RPBE": -0.58}, {"member": "Σ9 (221)[1-10] symmetric tilt boundary", "r²SCAN": -0.85, "PBEsol": -0.99, "RPBE": -0.86}, {"member": "Σ5 (001) twist boundary", "r²SCAN": -1.39, "PBEsol": -1.53, "RPBE": -1.32}, {"member": "Σ7 (321)[-111] symmetric tilt boundary", "r²SCAN": -1.12, "PBEsol": -1.32, "RPBE": -1.14}, {"member": "Σ9 (114)[1-10] symmetric tilt boundary", "r²SCAN": -1.52, "PBEsol": -1.56, "RPBE": -1.37}, {"member": "Σ5 (210)[001] symmetric tilt boundary", "r²SCAN": -1.36, "PBEsol": -1.55, "RPBE": -1.24}, {"member": "Σ5 (310)[001] symmetric tilt boundary", "r²SCAN": -1.5, "PBEsol": -1.67, "RPBE": -1.41}], "agreement": {"margin": 0.05, "all methods": {"on_each_member's_sign": {"agree": 9, "disagree": 0}, "on_each_pair's_order": {"agree": 31, "disagree": 1, "too_close_to_tell": 4}}, "PBEsol against r²SCAN": {"on_each_member's_sign": {"agree": 9, "disagree": 0}, "on_each_pair's_order": {"agree": 31, "disagree": 0, "too_close_to_tell": 5}, "mean_difference": -0.13, "mean_absolute_difference_as_percent_of_the_mean_size": 13.4, "mean_absolute_difference_in_changes_between_members_as_percent_of_their_mean_size": 16.9}, "RPBE against r²SCAN": {"on_each_member's_sign": {"agree": 9, "disagree": 0}, "on_each_pair's_order": {"agree": 32, "disagree": 0, "too_close_to_tell": 4}, "mean_difference": 0.0533, "mean_absolute_difference_as_percent_of_the_mean_size": 6.5, "mean_absolute_difference_in_changes_between_members_as_percent_of_their_mean_size": 13.7}}}, {"quantity": "activation energy in the easiest direction less the perfect crystal's, in eV", "methods_and_checks": ["r²SCAN forms and saddles in the DFT code, from a learned potential's search, with the other methods as single points on those structures, scaled to their own lattices. They're at 0 K, with one defect in a small periodic cell. Each activation energy counts from the lowest state in its own cell, so a boundary that binds the mover can have a higher one than the crystal and still carry more. H, B, C, N and O were made to travel only as interstitials. This sort missed its lab check, of activation energies in metals. Differences between guests in one metal were off by 0.41 eV, or 148% of their measured size. Differences between metals' self-diffusion were off by 0.50 eV, or 54% of their measured size. Most guests' measurements are of the triple product, which includes segregation, and were compared with the route's top over the guest in the perfect crystal. The median of three of our higher-energy boundaries stood for a polycrystal. Each was taken in its easiest direction, though a real polycrystal needs the harder ones too."], "members": [{"member": "Σ3 (111)[1-10] symmetric tilt boundary", "r²SCAN": -0.1, "PBEsol": -0.05, "RPBE": -0.07}, {"member": "Σ11 (113)[1-10] symmetric tilt boundary", "r²SCAN": -0.92, "PBEsol": -1.05, "RPBE": -0.85}, {"member": "Σ3 (112)[1-10] symmetric tilt boundary", "r²SCAN": -1.69, "PBEsol": -1.58, "RPBE": -1.62}, {"member": "Σ9 (221)[1-10] symmetric tilt boundary", "r²SCAN": -2.47, "PBEsol": -2.45, "RPBE": -2.22}, {"member": "Σ5 (001) twist boundary", "r²SCAN": -1.17, "PBEsol": -1.03, "RPBE": -1.07}, {"member": "Σ7 (321)[-111] symmetric tilt boundary", "r²SCAN": -1.66, "PBEsol": -1.66, "RPBE": -1.49}, {"member": "Σ9 (114)[1-10] symmetric tilt boundary", "r²SCAN": -2.04, "PBEsol": -2.11, "RPBE": -1.96}, {"member": "Σ5 (210)[001] symmetric tilt boundary", "r²SCAN": -1.69, "PBEsol": -1.47, "RPBE": -1.61}, {"member": "Σ5 (310)[001] symmetric tilt boundary", "r²SCAN": -1.84, "PBEsol": -1.73, "RPBE": -1.7}], "agreement": {"margin": 0.05, "all methods": {"on_each_member's_sign": {"agree": 8, "disagree": 0, "too_close_to_tell": 1}, "on_each_pair's_order": {"agree": 32, "disagree": 2, "too_close_to_tell": 2}}, "PBEsol against r²SCAN": {"on_each_member's_sign": {"agree": 8, "disagree": 0, "too_close_to_tell": 1}, "on_each_pair's_order": {"agree": 32, "disagree": 0, "too_close_to_tell": 4}, "mean_difference": 0.05, "mean_absolute_difference_as_percent_of_the_mean_size": 6.3, "mean_absolute_difference_in_changes_between_members_as_percent_of_their_mean_size": 16.5}, "RPBE against r²SCAN": {"on_each_member's_sign": {"agree": 9, "disagree": 0}, "on_each_pair's_order": {"agree": 33, "disagree": 0, "too_close_to_tell": 3}, "mean_difference": 0.11, "mean_absolute_difference_as_percent_of_the_mean_size": 7.3, "mean_absolute_difference_in_changes_between_members_as_percent_of_their_mean_size": 9.4}}}, {"quantity": "activation energy of that mover's dilute flux in the easiest direction less the perfect crystal's, in eV (with the segregation energy counted)", "methods_and_checks": ["r²SCAN forms and saddles in the DFT code, from a learned potential's search, with the other methods as single points on those structures, scaled to their own lattices. They're at 0 K, with one defect in a small periodic cell. Each activation energy counts from the lowest state in its own cell, so a boundary that binds the mover can have a higher one than the crystal and still carry more. H, B, C, N and O were made to travel only as interstitials. This sort missed its lab check, of activation energies in metals. Differences between guests in one metal were off by 0.41 eV, or 148% of their measured size. Differences between metals' self-diffusion were off by 0.50 eV, or 54% of their measured size. Most guests' measurements are of the triple product, which includes segregation, and were compared with the route's top over the guest in the perfect crystal. The median of three of our higher-energy boundaries stood for a polycrystal. Each was taken in its easiest direction, though a real polycrystal needs the harder ones too."], "members": [{"member": "Σ3 (111)[1-10] symmetric tilt boundary", "r²SCAN": -0.28, "PBEsol": -0.21, "RPBE": -0.22}, {"member": "Σ11 (113)[1-10] symmetric tilt boundary", "r²SCAN": -1.53, "PBEsol": -1.77, "RPBE": -1.49}, {"member": "Σ3 (112)[1-10] symmetric tilt boundary", "r²SCAN": -2.34, "PBEsol": -2.45, "RPBE": -2.19}, {"member": "Σ9 (221)[1-10] symmetric tilt boundary", "r²SCAN": -3.32, "PBEsol": -3.44, "RPBE": -3.08}, {"member": "Σ5 (001) twist boundary", "r²SCAN": -2.56, "PBEsol": -2.55, "RPBE": -2.39}, {"member": "Σ7 (321)[-111] symmetric tilt boundary", "r²SCAN": -2.78, "PBEsol": -2.98, "RPBE": -2.63}, {"member": "Σ9 (114)[1-10] symmetric tilt boundary", "r²SCAN": -3.56, "PBEsol": -3.66, "RPBE": -3.33}, {"member": "Σ5 (210)[001] symmetric tilt boundary", "r²SCAN": -3.05, "PBEsol": -3.03, "RPBE": -2.85}, {"member": "Σ5 (310)[001] symmetric tilt boundary", "r²SCAN": -3.34, "PBEsol": -3.4, "RPBE": -3.11}], "agreement": {"margin": 0.05, "all methods": {"on_each_member's_sign": {"agree": 9, "disagree": 0}, "on_each_pair's_order": {"agree": 34, "disagree": 0, "too_close_to_tell": 2}}, "PBEsol against r²SCAN": {"on_each_member's_sign": {"agree": 9, "disagree": 0}, "on_each_pair's_order": {"agree": 34, "disagree": 0, "too_close_to_tell": 2}, "mean_difference": -0.0811, "mean_absolute_difference_as_percent_of_the_mean_size": 4.1, "mean_absolute_difference_in_changes_between_members_as_percent_of_their_mean_size": 10.5}, "RPBE against r²SCAN": {"on_each_member's_sign": {"agree": 9, "disagree": 0}, "on_each_pair's_order": {"agree": 35, "disagree": 0, "too_close_to_tell": 1}, "mean_difference": 0.163, "mean_absolute_difference_as_percent_of_the_mean_size": 6.5, "mean_absolute_difference_in_changes_between_members_as_percent_of_their_mean_size": 7.2}}}]}